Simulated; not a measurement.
{"formula": "LaIrC2", "space_group": "Cc", "property": "orbital make-up of the electronic states", "method": {"name": "r²SCAN, with Löwdin's projections of the states", "program": "our DFT code", "known_error": "In our tests on 61 crystals, our DFT code and VASP agreed within 0.05 eV on a centre and 1 point on a share nine times in ten, but another choice of orbitals often changes a share by 10 to 60% of itself, and typically moves a centre by 0.1 eV, or by 0.3 for an early metal's d and 0.7 for a metal's p."}, "notes": ["Our DFT code projects the states on free atoms' orbitals, made orthogonal by Löwdin's method, and our own script averages over energy, so counts and shares are approximate.", "A shell's centre is the mean energy of the middle 80% of its filled states, over all its element's atoms, and its marks are the means around their 10% and 90% points. Its count includes its share of the bonds, so a formally empty shell has one too.", "Energies are from the Fermi level, and states are counted down to −12 eV, or −17 for La 5d and C 2p. A shell may have gaps between its marks, so its centre is a mean and needn't be a level. Weight in a distant band can pull a mark far out, and the centre too.", "Densities of states are of both spins, and are converged to about 5%, except beside narrow peaks and in dips. Those at the Fermi level are averaged over about 0.1 eV, so beside a steep edge they take in its tail.", "The rest of the states lies in shells that aren't named, such as most elements' outer s, or in no orbital, as between the atoms. Most metals' empty p shells aren't projected on, so their neighbours' counts and shares take in part of that weight.", "The d shell of La is wide enough to take in part of the neighbours' states, so its weight in the filled states and at the Fermi level can be too high.", "The f shell of La is empty in the free atom, so its count is mixed in from other states, and its weight in the filled states and at the Fermi level depends much on the projection.", "These states are calculated without spin–orbit coupling, which would split Ir 5d."], "caution": "The crystal's structure or ground state is in some doubt; see the notes after the results.", "structure": {"cell": {"a": 5.648, "b": 5.667, "c": 7.794, "beta": 102.37}, "sites": [["La", "4a", 0, 0.0743, 0], ["Ir", "4a", 0.0593, 0.4229, 0.6894], ["C", "4a", 0.3364, 0.1782, 0.7725], ["C", "4a", 0.485, 0.0861, 0.9196]], "relaxed_in": "r²SCAN", "starting_structure": "a guess, made by putting other elements into another crystal's structure, and relaxing or resizing it with learned potentials"}, "values": {"filled_shells": {"La 5d": {"electrons_per_atom": 1.8, "centre_eV": -3.79, "lower_mark_eV": -8.8, "upper_mark_eV": -1.2}, "La 4f": {"electrons_per_atom": 0.2, "centre_eV": -2.38, "lower_mark_eV": -6.1, "upper_mark_eV": -0.6}, "Ir 5d": {"electrons_per_atom": 7.7, "centre_eV": -3.31, "lower_mark_eV": -6.9, "upper_mark_eV": -1.3}, "C 2p": {"electrons_per_atom": 3.1, "centre_eV": -5.44, "lower_mark_eV": -10.1, "upper_mark_eV": -1.7}}, "states_at_the_fermi_level_per_eV_per_atom": 0.15, "mean_states_per_eV_per_atom_in_ranges_from_the_fermi_level": {"−1.5 to 0 eV": 0.33, "−0.3 to 0 eV": 0.11, "0 to 0.3 eV": 0.23, "0 to 1.5 eV": 0.34}, "shares_at_the_fermi_level_percent": {"Ir 5d": 33, "La 5d": 30, "C 2p": 22, "La 4f": 6, "the rest": 10}, "states_at_the_fermi_level_per_eV_per_atom_of_its_element": {"La 5d": 0.18, "La 4f": 0.034, "Ir 5d": 0.19, "C 2p": 0.063}}, "ground_state": {"method": "r²SCAN", "program": "our DFT code", "energy_above_hull_meV_per_atom": 12, "magnetic_order": "none"}, "notes_on_the_results": {"notes": ["Within 1.5 eV of the Fermi level the density of states, per eV and atom and averaged over about 0.1 eV, is highest (0.61) at −1.30 eV. Within 1.5 eV of the Fermi level it is lowest (0.10) at −0.15 eV.", "The remaining notes are on the crystal's structure and ground state.", "The ground state's bands, in r²SCAN, touch or overlap only slightly, and that functional can close a real gap."]}, "run_times": {"this_property": ["Our DFT code, r²SCAN single point with density of states (8 atoms, 405 k-points, 2,601-point k-mesh for the density of states): 1.7 min on 16 vCPUs (AMD EPYC)."]}}